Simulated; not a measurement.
{"series": "A free film of a compound in the phase wurtzite (P6₃mc) with (0001) faces, 6 layers of cations thick, in a 2×2 cell, at its crystal's own lattice, with 4 × (OH⁻ added on the polarisation's positive face and H⁺ added on its negative one) in the cell", "what_changes": "the compound", "about": "These values are gathered from the members' own records, and the series may have further members that aren't given here. A pair of members is compared in the methods that have both. The methods disagree on it if two put it in opposite orders, each by more than any stated margin, and it's otherwise too close to tell if one is within that margin. Signs are counted likewise. A percentage is null where the mean size is within the margin. Agreement between methods doesn't show that they're right.", "quantities": [{"quantity": "the film's energy over the compound's usual crystal, against free H2O at 0 K, in meV per cation", "methods_and_checks": ["Single points, in VASP unless another code is named, on r²SCAN+rVV10 structures that the learned potential PET-MAD searched, at 0 K with static nuclei. One-shot HSE06 is HSE06's energy and levels on r²SCAN+rVV10's orbitals, without self-consistency. It hasn't been checked against measurements. A search with twice the effort, from another seed, found a lower form, by over 0.02 J/m², in 3 of 34 films with an ending or moved ions that keep their phase. The largest gain was 0.09 J/m², or 8% of their mean surface energy. The records give the forms so found, but a film with no such start may have missed as much."], "members": [{"member": "AlN", "note": "Its faces have over 11 μC/cm² of uncancelled charge. The gap of the film is closed in r²SCAN+rVV10, so electrons may have moved between its faces or into empty states. Its k-mesh is then too coarse, so its energies and the vacuum's step are unsure, and no band edge is given. The bare film that its change counts from is only metastable, 0.69 J/m² over one that has left the phase, in r²SCAN+rVV10.", "r²SCAN+rVV10": -39.8, "r²SCAN": -50.5, "PBEsol": -47.7, "LDA": -82.9}, {"member": "GaN", "note": "Its faces have over 11 μC/cm² of uncancelled charge. The relaxation of the film didn't fully settle, and a force of 0.02 eV/Å is left. The gap of the film is closed in r²SCAN+rVV10, so electrons may have moved between its faces or into empty states. Its k-mesh is then too coarse, so its energies and the vacuum's step are unsure, and no band edge is given.", "r²SCAN+rVV10": 38.3, "r²SCAN": 22.4, "PBEsol": 35.0, "LDA": 5.8}, {"member": "ZnO", "note": "Its faces have over 11 μC/cm² of uncancelled charge. The gap of the film is closed in r²SCAN+rVV10, so electrons may have moved between its faces or into empty states. Its k-mesh is then too coarse, so its energies and the vacuum's step are unsure, and no band edge is given. A triplet of the film lies 0.17 eV lower in r²SCAN+rVV10. The values are those without spin. The bare film that its change counts from is only metastable, 0.14 J/m² over one that has left the phase, in r²SCAN+rVV10. Some of its molecules are on no cation, and its levels depend on how those are turned, so they aren't compared.", "r²SCAN+rVV10": 232.0, "r²SCAN": 220.3, "PBEsol": 202.3, "LDA": 195.3}], "agreement": {"margin": 3.0, "all methods": {"on_each_member's_sign": {"agree": 3, "disagree": 0}, "on_each_pair's_order": {"agree": 3, "disagree": 0}}, "r²SCAN against r²SCAN+rVV10": {"on_each_member's_sign": {"agree": 3, "disagree": 0}, "on_each_pair's_order": {"agree": 3, "disagree": 0}, "mean_difference": -12.8, "mean_absolute_difference_as_percent_of_the_mean_size": 12.4, "mean_absolute_difference_in_changes_between_members_as_percent_of_their_mean_size": 1.9}, "PBEsol against r²SCAN+rVV10": {"on_each_member's_sign": {"agree": 3, "disagree": 0}, "on_each_pair's_order": {"agree": 3, "disagree": 0}, "mean_difference": -13.6, "mean_absolute_difference_as_percent_of_the_mean_size": 13.2, "mean_absolute_difference_in_changes_between_members_as_percent_of_their_mean_size": 9.7}, "LDA against r²SCAN+rVV10": {"on_each_member's_sign": {"agree": 3, "disagree": 0}, "on_each_pair's_order": {"agree": 3, "disagree": 0}, "mean_difference": -37.4, "mean_absolute_difference_as_percent_of_the_mean_size": 36.2, "mean_absolute_difference_in_changes_between_members_as_percent_of_their_mean_size": 3.9}}}, {"quantity": "the energy of the change from the bare film, against free H2O at 0 K, in eV for each pair of charges", "methods_and_checks": ["Single points, in VASP unless another code is named, on r²SCAN+rVV10 structures that the learned potential PET-MAD searched, at 0 K with static nuclei. One-shot HSE06 is HSE06's energy and levels on r²SCAN+rVV10's orbitals, without self-consistency. It hasn't been checked against measurements. A search with twice the effort, from another seed, found a lower form, by over 0.02 J/m², in 3 of 34 films with an ending or moved ions that keep their phase. The largest gain was 0.09 J/m², or 8% of their mean surface energy. The records give the forms so found, but a film with no such start may have missed as much."], "members": [{"member": "AlN", "note": "Its faces have over 11 μC/cm² of uncancelled charge. The gap of the film is closed in r²SCAN+rVV10, so electrons may have moved between its faces or into empty states. Its k-mesh is then too coarse, so its energies and the vacuum's step are unsure, and no band edge is given. The bare film that its change counts from is only metastable, 0.69 J/m² over one that has left the phase, in r²SCAN+rVV10.", "r²SCAN+rVV10": -4.402, "r²SCAN": -4.287, "PBEsol": -4.043, "LDA": -4.356}, {"member": "GaN", "note": "Its faces have over 11 μC/cm² of uncancelled charge. The relaxation of the film didn't fully settle, and a force of 0.02 eV/Å is left. The gap of the film is closed in r²SCAN+rVV10, so electrons may have moved between its faces or into empty states. Its k-mesh is then too coarse, so its energies and the vacuum's step are unsure, and no band edge is given.", "r²SCAN+rVV10": -3.615, "r²SCAN": -3.48, "PBEsol": -3.172, "LDA": -3.498}, {"member": "ZnO", "note": "Its faces have over 11 μC/cm² of uncancelled charge. The gap of the film is closed in r²SCAN+rVV10, so electrons may have moved between its faces or into empty states. Its k-mesh is then too coarse, so its energies and the vacuum's step are unsure, and no band edge is given. A triplet of the film lies 0.17 eV lower in r²SCAN+rVV10. The values are those without spin. The bare film that its change counts from is only metastable, 0.14 J/m² over one that has left the phase, in r²SCAN+rVV10. Some of its molecules are on no cation, and its levels depend on how those are turned, so they aren't compared.", "r²SCAN+rVV10": -0.855, "r²SCAN": -0.767, "PBEsol": -0.654, "LDA": -0.704}], "agreement": {"margin": 0.03, "all methods": {"on_each_member's_sign": {"agree": 3, "disagree": 0}, "on_each_pair's_order": {"agree": 3, "disagree": 0}}, "r²SCAN against r²SCAN+rVV10": {"on_each_member's_sign": {"agree": 3, "disagree": 0}, "on_each_pair's_order": {"agree": 3, "disagree": 0}, "mean_difference": 0.113, "mean_absolute_difference_as_percent_of_the_mean_size": 3.8, "mean_absolute_difference_in_changes_between_members_as_percent_of_their_mean_size": 1.3}, "PBEsol against r²SCAN+rVV10": {"on_each_member's_sign": {"agree": 3, "disagree": 0}, "on_each_pair's_order": {"agree": 3, "disagree": 0}, "mean_difference": 0.334, "mean_absolute_difference_as_percent_of_the_mean_size": 11.3, "mean_absolute_difference_in_changes_between_members_as_percent_of_their_mean_size": 6.8}, "LDA against r²SCAN+rVV10": {"on_each_member's_sign": {"agree": 3, "disagree": 0}, "on_each_pair's_order": {"agree": 3, "disagree": 0}, "mean_difference": 0.105, "mean_absolute_difference_as_percent_of_the_mean_size": 3.5, "mean_absolute_difference_in_changes_between_members_as_percent_of_their_mean_size": 3.0}}}, {"quantity": "the vacuum's level beside the polarisation's negative face, over that beside its positive one, in eV", "methods_and_checks": ["Single points, in VASP unless another code is named, on r²SCAN+rVV10 structures that the learned potential PET-MAD searched, at 0 K with static nuclei. One-shot HSE06 is HSE06's energy and levels on r²SCAN+rVV10's orbitals, without self-consistency. It hasn't been checked against measurements. A search with twice the effort, from another seed, found a lower form, by over 0.02 J/m², in 3 of 34 films with an ending or moved ions that keep their phase. The largest gain was 0.09 J/m², or 8% of their mean surface energy. The records give the forms so found, but a film with no such start may have missed as much. With hydrogen on the faces, the levels depend on which of several nearly tied arrangements is lowest. In 33 of our first 94 watered films with several forms, those within 0.1 eV of each other differed by over 0.5 eV in the vacuum's step, and by up to 1.9 eV, or 30% of an ionisation energy."], "members": [{"member": "AlN", "note": "Its faces have over 11 μC/cm² of uncancelled charge. The gap of the film is closed in r²SCAN+rVV10, so electrons may have moved between its faces or into empty states. Its k-mesh is then too coarse, so its energies and the vacuum's step are unsure, and no band edge is given. The bare film that its change counts from is only metastable, 0.69 J/m² over one that has left the phase, in r²SCAN+rVV10.", "r²SCAN+rVV10": -2.15, "r²SCAN": -2.18, "PBEsol": -2.09, "LDA": -2.08}, {"member": "GaN", "note": "Its faces have over 11 μC/cm² of uncancelled charge. The relaxation of the film didn't fully settle, and a force of 0.02 eV/Å is left. The gap of the film is closed in r²SCAN+rVV10, so electrons may have moved between its faces or into empty states. Its k-mesh is then too coarse, so its energies and the vacuum's step are unsure, and no band edge is given.", "r²SCAN+rVV10": -2.38, "r²SCAN": -2.51, "PBEsol": -2.23, "LDA": -2.27}], "agreement": {"margin": 0.05, "all methods": {"on_each_member's_sign": {"agree": 2, "disagree": 0}, "on_each_pair's_order": {"agree": 1, "disagree": 0}}, "r²SCAN against r²SCAN+rVV10": {"on_each_member's_sign": {"agree": 2, "disagree": 0}, "on_each_pair's_order": {"agree": 1, "disagree": 0}, "mean_difference": -0.08, "mean_absolute_difference_as_percent_of_the_mean_size": 3.5, "mean_absolute_difference_in_changes_between_members_as_percent_of_their_mean_size": 43.5}, "PBEsol against r²SCAN+rVV10": {"on_each_member's_sign": {"agree": 2, "disagree": 0}, "on_each_pair's_order": {"agree": 1, "disagree": 0}, "mean_difference": 0.105, "mean_absolute_difference_as_percent_of_the_mean_size": 4.6, "mean_absolute_difference_in_changes_between_members_as_percent_of_their_mean_size": 39.1}, "LDA against r²SCAN+rVV10": {"on_each_member's_sign": {"agree": 2, "disagree": 0}, "on_each_pair's_order": {"agree": 1, "disagree": 0}, "mean_difference": 0.09, "mean_absolute_difference_as_percent_of_the_mean_size": 4.0, "mean_absolute_difference_in_changes_between_members_as_percent_of_their_mean_size": 17.4}}}, {"quantity": "the polar shift in the film's middle, as a percentage of the crystal's", "methods_and_checks": ["Single points, in VASP unless another code is named, on r²SCAN+rVV10 structures that the learned potential PET-MAD searched, at 0 K with static nuclei. One-shot HSE06 is HSE06's energy and levels on r²SCAN+rVV10's orbitals, without self-consistency. It hasn't been checked against measurements. A search with twice the effort, from another seed, found a lower form, by over 0.02 J/m², in 3 of 34 films with an ending or moved ions that keep their phase. The largest gain was 0.09 J/m², or 8% of their mean surface energy. The records give the forms so found, but a film with no such start may have missed as much. With hydrogen on the faces, the levels depend on which of several nearly tied arrangements is lowest. In 33 of our first 94 watered films with several forms, those within 0.1 eV of each other differed by over 0.5 eV in the vacuum's step, and by up to 1.9 eV, or 30% of an ionisation energy."], "members": [{"member": "AlN", "note": "Its faces have over 11 μC/cm² of uncancelled charge. The gap of the film is closed in r²SCAN+rVV10, so electrons may have moved between its faces or into empty states. Its k-mesh is then too coarse, so its energies and the vacuum's step are unsure, and no band edge is given. The bare film that its change counts from is only metastable, 0.69 J/m² over one that has left the phase, in r²SCAN+rVV10.", "r²SCAN+rVV10": 114.0}, {"member": "GaN", "note": "Its faces have over 11 μC/cm² of uncancelled charge. The relaxation of the film didn't fully settle, and a force of 0.02 eV/Å is left. The gap of the film is closed in r²SCAN+rVV10, so electrons may have moved between its faces or into empty states. Its k-mesh is then too coarse, so its energies and the vacuum's step are unsure, and no band edge is given.", "r²SCAN+rVV10": 110.0}, {"member": "ZnO", "note": "Its faces have over 11 μC/cm² of uncancelled charge. The gap of the film is closed in r²SCAN+rVV10, so electrons may have moved between its faces or into empty states. Its k-mesh is then too coarse, so its energies and the vacuum's step are unsure, and no band edge is given. A triplet of the film lies 0.17 eV lower in r²SCAN+rVV10. The values are those without spin. The bare film that its change counts from is only metastable, 0.14 J/m² over one that has left the phase, in r²SCAN+rVV10. Some of its molecules are on no cation, and its levels depend on how those are turned, so they aren't compared.", "r²SCAN+rVV10": 104.0}]}]}